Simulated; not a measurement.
{"series": "Wet etching by F⁻ with NH₄⁺, with 3 further water molecules: SiF₃ bound to N", "what_changes": "the group that leaves", "about": "These values are gathered from the members' own records, and the series may have further members that aren't given here. A pair of members is compared in the methods that have both. The methods disagree on it if two put it in opposite orders, each by more than any stated margin, and it's otherwise too close to tell if one is within that margin. Signs are counted likewise. A percentage is null where the mean size is within the margin. Agreement between methods doesn't show that they're right.", "quantities": [{"quantity": "the free-energy barrier at 25 °C, in kJ/mol, as the largest rise from the separate reactants, their complex or an intermediate", "methods_and_checks": ["Each cluster is a free molecule, whose name gives the bond that breaks after a dash, or as atoms 1 and 2 of its SMILES, and one step's rate isn't a film's etch rate. The functionals' values are def2-TZVPD single points by PySCF 2.15.1, in SMD water unless another continuum is named, on B3LYP-D4's structures, which a learned potential proposed, and with B3LYP-D4's vibrations. Any CCSD(T) is Psi4 1.11's DLPNO, with MP2's correction to the basis limit and ωB97M-V's solvation. The separate reactants are the cluster alone, and the etchant with its waters, each at 1 mol/L but for water, which is pure. Every method's barrier is along the path whose top is the lowest found by ωB97M-V, though it may start from a minimum beside that path, and every method's highest free energy is on that same path, which needn't be the lowest by the other methods. These calculations missed their check against measurements. ωB97M-V's barriers are 13 kJ/mol (17%) off on average for molecules in water, and order 49 of 53 clearly different pairs rightly, but its differences are about as far off as the measured ones are large. Against films' etch rates it's 27 kJ/mol (30%) off for Si, Ge and their compounds, and 44 (54%) too low for metals' oxides. It orders only 24 of 35 clear pairs of films rightly, and wrongly makes nitride faster than silica in dilute HF, and Ge slower than Si in H₂O₂.", "The etchant's parts start together, and the cost of bringing them together from a dilute bath is left out."], "members": [{"member": "SiF₃–NHSiH₃", "note": "Associative. Its zero leaves out the coming together of F⁻ and NH₄⁺ from a dilute bath, whose free energy is −6 kJ/mol by ωB97M-V at 1 mol/L, from three waters round each.", "ωB97M-V": 37.3, "PBE0-D3(BJ)": 42.2, "r²SCAN-D4": 38.6, "LC-ωPBE-D3(BJ)": 39.8, "CCSD(T)": 43.3, "ωB97M-V in C-PCM": 35.6}, {"member": "SiF₃–N(SiH₃)₂", "note": "Associative. Its zero leaves out the coming together of F⁻ and NH₄⁺ from a dilute bath, whose free energy is −6 kJ/mol by ωB97M-V at 1 mol/L, from three waters round each.", "ωB97M-V": 39.4, "PBE0-D3(BJ)": 38.6, "r²SCAN-D4": 34.5, "LC-ωPBE-D3(BJ)": 40.8, "ωB97M-V in C-PCM": 40.3}], "agreement": {"margin": 4.0, "all methods": {"on_each_member's_sign": {"agree": 2, "disagree": 0}, "on_each_pair's_order": {"agree": 0, "disagree": 1}}, "PBE0-D3(BJ) against ωB97M-V": {"on_each_member's_sign": {"agree": 2, "disagree": 0}, "on_each_pair's_order": {"agree": 0, "disagree": 0, "too_close_to_tell": 1}, "mean_difference": 2.05, "mean_absolute_difference_as_percent_of_the_mean_size": 7.4, "mean_absolute_difference_in_changes_between_members_as_percent_of_their_mean_size": null}, "r²SCAN-D4 against ωB97M-V": {"on_each_member's_sign": {"agree": 2, "disagree": 0}, "on_each_pair's_order": {"agree": 0, "disagree": 0, "too_close_to_tell": 1}, "mean_difference": -1.8, "mean_absolute_difference_as_percent_of_the_mean_size": 8.1, "mean_absolute_difference_in_changes_between_members_as_percent_of_their_mean_size": null}, "LC-ωPBE-D3(BJ) against ωB97M-V": {"on_each_member's_sign": {"agree": 2, "disagree": 0}, "on_each_pair's_order": {"agree": 0, "disagree": 0, "too_close_to_tell": 1}, "mean_difference": 1.95, "mean_absolute_difference_as_percent_of_the_mean_size": 5.1, "mean_absolute_difference_in_changes_between_members_as_percent_of_their_mean_size": null}, "ωB97M-V in C-PCM against ωB97M-V": {"on_each_member's_sign": {"agree": 2, "disagree": 0}, "on_each_pair's_order": {"agree": 0, "disagree": 0, "too_close_to_tell": 1}, "mean_difference": -0.4, "mean_absolute_difference_as_percent_of_the_mean_size": 3.4, "mean_absolute_difference_in_changes_between_members_as_percent_of_their_mean_size": null}}}, {"quantity": "the path's highest free energy above the separate reactants at 25 °C, in kJ/mol", "methods_and_checks": ["Each cluster is a free molecule, whose name gives the bond that breaks after a dash, or as atoms 1 and 2 of its SMILES, and one step's rate isn't a film's etch rate. The functionals' values are def2-TZVPD single points by PySCF 2.15.1, in SMD water unless another continuum is named, on B3LYP-D4's structures, which a learned potential proposed, and with B3LYP-D4's vibrations. Any CCSD(T) is Psi4 1.11's DLPNO, with MP2's correction to the basis limit and ωB97M-V's solvation. The separate reactants are the cluster alone, and the etchant with its waters, each at 1 mol/L but for water, which is pure. Every method's barrier is along the path whose top is the lowest found by ωB97M-V, though it may start from a minimum beside that path, and every method's highest free energy is on that same path, which needn't be the lowest by the other methods. These calculations missed their check against measurements. ωB97M-V's barriers are 13 kJ/mol (17%) off on average for molecules in water, and order 49 of 53 clearly different pairs rightly, but its differences are about as far off as the measured ones are large. Against films' etch rates it's 27 kJ/mol (30%) off for Si, Ge and their compounds, and 44 (54%) too low for metals' oxides. It orders only 24 of 35 clear pairs of films rightly, and wrongly makes nitride faster than silica in dilute HF, and Ge slower than Si in H₂O₂.", "The etchant's parts start together, and the cost of bringing them together from a dilute bath is left out."], "members": [{"member": "SiF₃–NHSiH₃", "ωB97M-V": 30.0, "PBE0-D3(BJ)": 29.8, "r²SCAN-D4": 24.8, "LC-ωPBE-D3(BJ)": 33.9, "CCSD(T)": 34.4, "ωB97M-V in C-PCM": 29.3}, {"member": "SiF₃–N(SiH₃)₂", "ωB97M-V": 38.2, "PBE0-D3(BJ)": 38.3, "r²SCAN-D4": 34.5, "LC-ωPBE-D3(BJ)": 40.8, "ωB97M-V in C-PCM": 39.0}], "agreement": {"margin": 4.0, "all methods": {"on_each_member's_sign": {"agree": 2, "disagree": 0}, "on_each_pair's_order": {"agree": 1, "disagree": 0}}, "PBE0-D3(BJ) against ωB97M-V": {"on_each_member's_sign": {"agree": 2, "disagree": 0}, "on_each_pair's_order": {"agree": 1, "disagree": 0}, "mean_difference": -0.05, "mean_absolute_difference_as_percent_of_the_mean_size": 0.4, "mean_absolute_difference_in_changes_between_members_as_percent_of_their_mean_size": 3.7}, "r²SCAN-D4 against ωB97M-V": {"on_each_member's_sign": {"agree": 2, "disagree": 0}, "on_each_pair's_order": {"agree": 1, "disagree": 0}, "mean_difference": -4.45, "mean_absolute_difference_as_percent_of_the_mean_size": 13.0, "mean_absolute_difference_in_changes_between_members_as_percent_of_their_mean_size": 18.3}, "LC-ωPBE-D3(BJ) against ωB97M-V": {"on_each_member's_sign": {"agree": 2, "disagree": 0}, "on_each_pair's_order": {"agree": 1, "disagree": 0}, "mean_difference": 3.25, "mean_absolute_difference_as_percent_of_the_mean_size": 9.5, "mean_absolute_difference_in_changes_between_members_as_percent_of_their_mean_size": 15.9}, "ωB97M-V in C-PCM against ωB97M-V": {"on_each_member's_sign": {"agree": 2, "disagree": 0}, "on_each_pair's_order": {"agree": 1, "disagree": 0}, "mean_difference": 0.05, "mean_absolute_difference_as_percent_of_the_mean_size": 2.2, "mean_absolute_difference_in_changes_between_members_as_percent_of_their_mean_size": 18.3}}}]}